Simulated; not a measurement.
{"material": "Pm-3m LaAlO₃(110) on P-3m1 La₂O₃(0001)", "family": "junctions of semiconductors and insulators", "design": {"substrate": "La2O3", "film": "LaAlO3 Pm-3m", "fit": 1}, "method": "One abrupt interface between two stoichiometric slabs in vacuum, at 0 K, with the film strained to the substrate. Indices are on the axes of each space group's standard setting. Each crystal was relaxed beforehand in r²SCAN+rVV10 in VASP. The learned potential PET-MAD ranked its faces and endings, and with D3 chose the arrangement, and but for magnetic metals and some other magnets set the film's thinning and inner displacements and each slab's far face, which DFT holds as they are. r²SCAN+rVV10 in our DFT code (PAW, 480 eV, dipole correction) relaxed up to 6 Å on each side of the interface, and the same atoms of each slab alone, for up to three pairs of endings. The values are those of the pair with the highest work of separation less the cost of its two cuts, which is the potential's less what the bare slabs gain in DFT. Band edges are those of the unstrained bulk crystals in HSE06, plus any spin–orbit shift from r²SCAN in VASP, lined up by the atoms' potentials in each slab's middle, and followed to the interface along any field there.", "check_against_measurements": {"summary": "The valence offsets were compared with published measurements on 103 pairs, whatever face was measured, and the conduction offsets on 40, many of them derived from measured gaps. They were 0.91 and 0.93 eV off (root mean square). Half of the valence offsets were within 0.38 eV, but 19 missed by over 1 eV, and the worst by 3.9 eV. Sorted afterwards, those with a face that is said to be made neutral by a partly filled plane, or with a warning of a field, did no better than predicting no change, and those with a gap of over 6 eV were about 1.2 eV off. The work and the dipole are unchecked. About a fifth of the library was added after this comparison: most of its magnets, ordered alloys and semimetals, every crystal of over 24 atoms, and those with Pr, Nd or a noble gas.", "properties": {"valence offset": {"bar": "missed, with a mean error in a change of 0.92 eV, against a bar of 0.35 and 1.76 for predicting no change", "least_change_taken_as_resolved": "0.95 eV"}, "conduction offset": {"bar": "missed, with a mean error in a change of 0.70 eV, against a bar of 0.35 and 1.42 for predicting no change", "least_change_taken_as_resolved": "0.95 eV"}}}, "warnings": ["Nothing tests how far the two crystals would react in time, or whether this interface could be grown. Other faces, endings or oxygen contents can give very different values."], "caution": "Some of these results are doubtful; see the notes after them.", "substrate": {"formula": "La2O3", "space_group": "P-3m1", "lattice_lengths_A": [3.924, 3.924, 6.077], "face": "(0001)", "cells_in_the_ending": 1, "outer_planes_before_relaxing": "O, La at 0.7 Å, O at 2.1 Å", "on_the_relaxed_bare_face": "each element's outermost atom lies at a depth of 0.0 Å for O and 0.6 Å for La", "hse06_gap_eV": 5.27, "r2scan_rvv10_gap_without_spin_orbit_coupling_eV": 4.18, "spin_orbit_coupling_included": true, "bare_ionisation_energy_eV": 6.37, "bare_electron_affinity_eV": 1.09}, "film": {"formula": "LaAlO3", "space_group": "Pm-3m", "lattice_lengths_A": [3.775, 3.775, 3.775], "face": "(110)", "cells_in_the_ending": 1, "outer_planes_before_relaxing": "O, LaAlO at 1.3 Å, O₂ at 2.7 Å (the cut goes through a plane of O₂, and leaves it partly filled, with O)", "on_the_relaxed_bare_face": "each element's outermost atom lies at a depth of 0.0 Å for O, 0.9 Å for La and 1.1 Å for Al", "note": "The lattice lengths are the unstrained crystal's, and the bare levels the strained film's.", "hse06_gap_eV": 4.87, "r2scan_rvv10_gap_without_spin_orbit_coupling_eV": 4.0, "spin_orbit_coupling_included": true, "bare_ionisation_energy_eV": 7.16, "bare_electron_affinity_eV": 2.29}, "fit": "4 cells of LaAlO₃(110) on 6 of La₂O₃(0001), with [001] along [11-20], in 80.0 Å² and 230 atoms; the film is strained by +4.0% and −4.5% in the plane and +0.0% along its normal", "values": {"valence_offset_eV": 0.31, "conduction_offset_eV": -0.09, "work_of_separation_J_per_m2": 1.58, "shortest_distance_across_A": 1.84, "interface_dipole_eV": 1.11, "alignment": "between types I and II, as the two conduction edges are nearly level"}, "standard_errors": {}, "definitions": {"valence_offset_eV": "The film's valence edge less the substrate's.", "conduction_offset_eV": "The film's conduction edge less the substrate's.", "work_of_separation_J_per_m2": "The energy to part the interface into two relaxed slabs, with the film still strained.", "shortest_distance_across_A": "The shortest distance between an atom of the substrate and one of the film.", "interface_dipole_eV": "How far joining raises the film's levels against the substrate's, from where a common vacuum level puts them."}, "search": ["the learned potential PET-MAD, with D3's dispersion, relaxed 32 placings, and has a work of separation of 1.83 J/m² for this one", "La₂O₃ ends, before relaxing and in one cell of its face, in O, La at 0.7 Å, O at 2.1 Å", "LaAlO₃ ends, before relaxing and in one cell of its face, in O, LaAlO at 1.3 Å, O₂ at 2.7 Å (the cut goes through a plane of O₂, and leaves it partly filled, with O)"], "other_endings": [], "bonding": "shortest distance across 1.84 Å (Al–O, the film's atom first); contacts within 1.17 times their covalent radii and 0.7 Å of both atoms' shortest: Al–O 3.7 per nm² at 1.84–1.93 Å, O–La 10.0 per nm² at 2.21–2.98 Å, La–O 3.7 per nm² at 2.47–2.53 Å, La–La 2.5 per nm² at 3.25–3.49 Å", "structure": {"cell_A": [[3.924, 0.0, 0.0], [0.0, 20.39, 0.0], [0.0, 0.0, 50.4]], "symbols": "O La O La O O La O La O O La O La O O La O La O O La O La O O La O La O O La O La O O La O La O O La O La O O La O La O O La O La O O La O La O O La O La O O La O La O O La O La O O La O La O O La O La O O La O La O O La Al O O O La Al O O O La Al O O O La Al O O O La Al O O O La Al O O O La Al O O O La Al O O O La Al O O O La Al O O O La Al O O O La Al O O O La Al O O O La Al O O O La Al O O O La Al O O O La Al O O O La Al O O O La Al O O O La Al O O O La Al O O O La Al O O O La Al O O O La Al O O O La Al O O O La Al O O O La Al O O O La Al O O", "substrate_atoms": 90, "positions_from_the_learned_potential_A": [[3.92, 2.26, 7.22], [1.96, 1.13, 7.85], [0.0, 0.01, 9.38], [3.92, 2.26, 10.88], [1.96, 1.13, 11.55], [-0.0, 2.27, 13.32], [1.96, 1.13, 13.98], [0.0, 0.0, 15.47], [-0.0, 2.27, 16.96], [1.96, 1.13, 17.61], [3.91, 2.27, 19.32], [1.95, 1.16, 20.02], [3.87, 0.16, 21.65], [3.85, 2.37, 23.15], [1.9, 2.71, 24.57], [1.96, 5.66, 7.22], [3.92, 4.53, 7.85], [1.96, 3.4, 9.38], [1.96, 5.66, 10.88], [0.0, 4.53, 11.55], [1.96, 5.66, 13.32], [3.92, 4.53, 13.98], [1.96, 3.4, 15.47], [1.96, 5.66, 16.96], [3.92, 4.53, 17.61], [1.99, 5.56, 19.64], [0.04, 4.39, 20.17], [1.92, 2.84, 21.58], [1.96, 5.93, 23.0], [3.9, 4.62, 22.71], [3.92, 9.06, 7.22], [1.96, 7.92, 7.85], [0.0, 6.8, 9.38], [3.92, 9.06, 10.88], [1.96, 7.93, 11.55], [-0.0, 9.06, 13.32], [1.96, 7.93, 13.98], [-0.0, 6.8, 15.47], [-0.0, 9.06, 16.96], [1.96, 7.93, 17.61], [0.04, 9.06, 19.31], [2.01, 7.93, 20.06], [0.12, 7.3, 21.76], [0.26, 9.22, 23.07], [1.99, 7.92, 24.45], [1.96, 12.46, 7.22], [3.92, 11.32, 7.85], [1.96, 10.2, 9.38], [1.96, 12.46, 10.88], [0.0, 11.33, 11.55], [1.96, 12.46, 13.32], [-0.0, 11.33, 13.98], [1.96, 10.2, 15.47], [1.96, 12.46, 16.96], [-0.0, 11.33, 17.61], [1.94, 12.51, 19.71], [3.89, 11.19, 20.1], [2.04, 9.78, 21.56], [2.04, 12.48, 23.02], [1.77, 13.35, 25.09], [3.92, 15.86, 7.22], [1.96, 14.72, 7.85], [0.0, 13.6, 9.38], [3.92, 15.86, 10.88], [1.96, 14.73, 11.55], [-0.0, 15.86, 13.32], [1.96, 14.73, 13.98], [-0.0, 13.59, 15.47], [-0.0, 15.86, 16.96], [1.96, 14.73, 17.61], [3.89, 15.91, 19.39], [1.94, 14.83, 20.17], [0.08, 11.49, 22.48], [3.77, 16.28, 23.33], [3.74, 14.32, 21.96], [1.96, 19.25, 7.22], [3.92, 18.12, 7.85], [1.96, 17.0, 9.38], [1.96, 19.26, 10.88], [0.0, 18.13, 11.55], [1.96, 19.26, 13.32], [3.92, 18.12, 13.98], [1.96, 16.99, 15.47], [1.96, 19.26, 16.96], [3.92, 18.12, 17.61], [1.93, 19.21, 19.41], [3.9, 18.14, 20.01], [1.91, 17.2, 21.73], [1.86, 19.42, 22.88], [3.82, 18.56, 23.84], [1.8, 0.13, 43.18], [3.76, 19.57, 42.26], [1.8, 1.53, 42.04], [3.76, 1.75, 42.16], [1.8, 3.07, 41.04], [1.8, 0.52, 40.58], [3.76, 1.64, 39.45], [1.8, 19.46, 39.5], [3.76, 19.45, 39.49], [1.8, 0.24, 38.04], [1.8, 2.81, 38.24], [3.76, 4.17, 36.82], [1.8, 1.62, 36.82], [3.76, 1.62, 36.82], [1.8, 2.89, 35.48], [1.8, 0.34, 35.48], [3.76, 1.62, 34.15], [1.8, 4.17, 34.15], [3.76, 4.17, 34.15], [1.8, 0.34, 32.81], [1.8, 2.89, 32.81], [3.76, 4.17, 31.48], [1.8, 1.62, 31.48], [3.76, 1.62, 31.48], [1.8, 2.84, 30.08], [1.8, 0.27, 30.21], [3.78, 1.65, 28.74], [1.81, 4.18, 28.8], [3.77, 4.16, 28.79], [1.83, 0.44, 27.55], [1.83, 2.99, 27.36], [3.76, 4.24, 26.12], [1.84, 1.62, 26.04], [3.8, 1.62, 26.12], [1.85, 0.03, 24.94], [1.8, 15.43, 43.18], [3.76, 14.47, 42.26], [1.8, 16.82, 42.04], [3.76, 17.04, 42.16], [1.8, 18.36, 41.04], [1.8, 15.82, 40.58], [3.76, 16.93, 39.45], [1.8, 14.36, 39.5], [3.76, 14.35, 39.49], [1.8, 15.53, 38.04], [1.8, 18.1, 38.24], [3.76, 19.46, 36.82], [1.8, 16.91, 36.82], [3.76, 16.91, 36.82], [1.8, 18.18, 35.48], [1.8, 15.64, 35.48], [3.76, 16.91, 34.15], [1.8, 19.46, 34.15], [3.76, 19.46, 34.15], [1.8, 15.64, 32.81], [1.8, 18.18, 32.81], [3.76, 19.46, 31.48], [1.8, 16.91, 31.48], [3.76, 16.91, 31.48], [1.81, 18.13, 30.06], [1.8, 15.63, 30.18], [3.76, 16.92, 28.84], [1.81, 19.49, 28.8], [3.77, 19.44, 28.8], [1.8, 15.62, 27.54], [1.82, 18.27, 27.31], [3.79, 19.54, 26.13], [1.8, 16.83, 26.26], [3.78, 16.88, 26.23], [1.83, 16.05, 24.65], [1.8, 10.33, 43.18], [3.76, 9.38, 42.26], [1.8, 11.73, 42.04], [3.76, 11.95, 42.16], [1.8, 13.26, 41.04], [1.8, 10.72, 40.58], [3.76, 11.83, 39.45], [1.8, 9.27, 39.5], [3.76, 9.26, 39.49], [1.8, 10.44, 38.04], [1.8, 13.0, 38.24], [3.76, 14.36, 36.82], [1.8, 11.81, 36.82], [3.76, 11.81, 36.82], [1.8, 13.09, 35.48], [1.8, 10.54, 35.48], [3.76, 11.81, 34.15], [1.8, 14.36, 34.15], [3.76, 14.36, 34.15], [1.8, 10.54, 32.81], [1.8, 13.09, 32.81], [3.76, 14.36, 31.48], [1.8, 11.81, 31.48], [3.76, 11.81, 31.48], [1.8, 13.09, 30.2], [1.79, 10.52, 30.17], [3.73, 11.8, 28.85], [1.79, 14.35, 28.88], [3.76, 14.37, 28.85], [1.79, 10.57, 27.53], [1.8, 13.07, 27.59], [3.72, 14.26, 26.29], [1.75, 11.83, 26.16], [3.75, 11.84, 26.32], [1.85, 10.6, 24.79], [1.8, 5.23, 43.18], [3.76, 4.28, 42.26], [1.8, 6.63, 42.04], [3.76, 6.85, 42.16], [1.8, 8.16, 41.04], [1.8, 5.62, 40.58], [3.76, 6.73, 39.45], [1.8, 4.17, 39.5], [3.76, 4.16, 39.49], [1.8, 5.34, 38.04], [1.8, 7.9, 38.24], [3.76, 9.26, 36.82], [1.8, 6.72, 36.82], [3.76, 6.72, 36.82], [1.8, 7.99, 35.48], [1.8, 5.44, 35.48], [3.76, 6.72, 34.15], [1.8, 9.26, 34.15], [3.76, 9.26, 34.15], [1.8, 5.44, 32.81], [1.8, 7.99, 32.81], [3.76, 9.26, 31.48], [1.8, 6.72, 31.48], [3.76, 6.72, 31.48], [1.79, 7.96, 30.12], [1.81, 5.38, 30.21], [3.76, 6.7, 28.79], [1.76, 9.27, 28.83], [3.74, 9.27, 28.83], [1.81, 5.59, 27.64], [1.79, 8.12, 27.38], [3.57, 9.33, 26.26], [1.8, 6.77, 26.14], [3.78, 6.8, 26.26], [1.8, 5.28, 25.13]], "relaxed_positions_A": [[3.92, 2.26, 7.22], [1.96, 1.13, 7.85], [0.0, 0.01, 9.38], [3.92, 2.26, 10.88], [1.96, 1.13, 11.55], [0.0, 2.27, 13.32], [1.96, 1.13, 13.98], [0.0, 0.0, 15.47], [0.0, 2.27, 16.96], [1.96, 1.13, 17.61], [3.91, 2.28, 19.32], [1.95, 1.19, 20.03], [3.87, 0.22, 21.68], [3.85, 2.35, 23.22], [1.88, 2.68, 24.56], [1.96, 5.66, 7.22], [3.92, 4.53, 7.85], [1.96, 3.4, 9.38], [1.96, 5.66, 10.88], [0.0, 4.53, 11.55], [1.96, 5.66, 13.32], [3.92, 4.53, 13.98], [1.96, 3.4, 15.47], [1.96, 5.66, 16.96], [3.92, 4.53, 17.61], [1.98, 5.57, 19.62], [0.02, 4.4, 20.2], [1.93, 2.98, 21.51], [1.92, 5.86, 23.04], [3.88, 4.61, 22.9], [3.92, 9.06, 7.22], [1.96, 7.92, 7.85], [0.0, 6.8, 9.38], [3.92, 9.06, 10.88], [1.96, 7.93, 11.55], [0.0, 9.06, 13.32], [1.96, 7.93, 13.98], [0.0, 6.8, 15.47], [0.0, 9.06, 16.96], [1.96, 7.93, 17.61], [0.04, 9.07, 19.31], [2.02, 7.92, 20.06], [0.11, 7.25, 21.74], [0.28, 9.22, 23.07], [1.82, 7.88, 24.56], [1.96, 12.46, 7.22], [3.92, 11.32, 7.85], [1.96, 10.2, 9.38], [1.96, 12.46, 10.88], [0.0, 11.33, 11.55], [1.96, 12.46, 13.32], [0.0, 11.33, 13.98], [1.96, 10.2, 15.47], [1.96, 12.46, 16.96], [0.0, 11.33, 17.61], [1.94, 12.51, 19.69], [3.91, 11.21, 20.09], [2.03, 9.75, 21.58], [2.03, 12.46, 23.04], [1.8, 13.37, 25.1], [3.92, 15.86, 7.22], [1.96, 14.72, 7.85], [0.0, 13.6, 9.38], [3.92, 15.86, 10.88], [1.96, 14.73, 11.55], [0.0, 15.86, 13.32], [1.96, 14.73, 13.98], [0.0, 13.59, 15.47], [0.0, 15.86, 16.96], [1.96, 14.73, 17.61], [3.89, 15.91, 19.39], [1.94, 14.83, 20.19], [0.07, 11.5, 22.47], [3.82, 16.26, 23.33], [3.74, 14.34, 21.93], [1.96, 19.25, 7.22], [3.92, 18.12, 7.85], [1.96, 17.0, 9.38], [1.96, 19.26, 10.88], [0.0, 18.13, 11.55], [1.96, 19.26, 13.32], [3.92, 18.12, 13.98], [1.96, 16.99, 15.47], [1.96, 19.26, 16.96], [3.92, 18.12, 17.61], [1.94, 19.23, 19.45], [3.9, 18.12, 20.02], [1.88, 17.15, 21.69], [1.88, 19.41, 22.86], [3.83, 18.55, 23.78], [1.81, 0.13, 43.21], [3.78, 19.57, 42.3], [1.82, 1.53, 42.07], [3.78, 1.75, 42.19], [1.82, 3.06, 41.08], [1.82, 0.52, 40.61], [3.78, 1.63, 39.48], [1.82, 19.46, 39.53], [3.78, 19.45, 39.52], [1.82, 0.24, 38.08], [1.82, 2.8, 38.28], [3.78, 4.16, 36.85], [1.82, 1.61, 36.85], [3.78, 1.61, 36.85], [1.82, 2.89, 35.52], [1.82, 0.34, 35.52], [3.78, 1.61, 34.18], [1.82, 4.16, 34.18], [3.78, 4.16, 34.18], [1.82, 0.34, 32.85], [1.82, 2.89, 32.85], [3.78, 4.16, 31.51], [1.82, 1.61, 31.51], [3.78, 1.61, 31.51], [1.82, 2.83, 30.1], [1.82, 0.28, 30.22], [3.79, 1.64, 28.78], [1.82, 4.17, 28.83], [3.78, 4.14, 28.82], [1.84, 0.42, 27.54], [1.83, 2.98, 27.37], [3.78, 4.25, 26.15], [1.84, 1.61, 26.05], [3.81, 1.61, 26.09], [1.85, 0.01, 24.92], [1.81, 15.42, 43.21], [3.78, 14.47, 42.3], [1.82, 16.82, 42.07], [3.78, 17.04, 42.19], [1.82, 18.36, 41.08], [1.82, 15.81, 40.61], [3.78, 16.92, 39.48], [1.82, 14.36, 39.53], [3.78, 14.35, 39.52], [1.82, 15.53, 38.08], [1.82, 18.1, 38.28], [3.78, 19.46, 36.85], [1.82, 16.91, 36.85], [3.78, 16.91, 36.85], [1.82, 18.18, 35.52], [1.82, 15.63, 35.52], [3.78, 16.91, 34.18], [1.82, 19.46, 34.18], [3.78, 19.46, 34.18], [1.82, 15.63, 32.85], [1.82, 18.18, 32.85], [3.78, 19.46, 31.51], [1.82, 16.91, 31.51], [3.78, 16.91, 31.51], [1.82, 18.13, 30.09], [1.81, 15.63, 30.19], [3.79, 16.93, 28.87], [1.83, 19.48, 28.81], [3.79, 19.43, 28.81], [1.83, 15.6, 27.54], [1.84, 18.26, 27.32], [3.81, 19.51, 26.12], [1.83, 16.81, 26.27], [3.8, 16.88, 26.25], [1.86, 16.08, 24.65], [1.81, 10.33, 43.21], [3.78, 9.37, 42.3], [1.82, 11.72, 42.07], [3.78, 11.94, 42.19], [1.82, 13.26, 41.08], [1.82, 10.72, 40.61], [3.78, 11.83, 39.48], [1.82, 9.26, 39.53], [3.78, 9.25, 39.52], [1.82, 10.43, 38.08], [1.82, 13.0, 38.28], [3.78, 14.36, 36.85], [1.82, 11.81, 36.85], [3.78, 11.81, 36.85], [1.82, 13.08, 35.52], [1.82, 10.53, 35.52], [3.78, 11.81, 34.18], [1.82, 14.36, 34.18], [3.78, 14.36, 34.18], [1.82, 10.53, 32.85], [1.82, 13.08, 32.85], [3.78, 14.36, 31.51], [1.82, 11.81, 31.51], [3.78, 11.81, 31.51], [1.82, 13.1, 30.23], [1.81, 10.52, 30.19], [3.77, 11.8, 28.87], [1.82, 14.34, 28.9], [3.78, 14.37, 28.87], [1.81, 10.55, 27.52], [1.81, 13.06, 27.62], [3.78, 14.25, 26.32], [1.79, 11.82, 26.17], [3.77, 11.83, 26.32], [1.85, 10.62, 24.75], [1.81, 5.23, 43.21], [3.78, 4.28, 42.3], [1.82, 6.62, 42.07], [3.78, 6.85, 42.19], [1.82, 8.16, 41.08], [1.82, 5.62, 40.61], [3.78, 6.73, 39.48], [1.82, 4.17, 39.53], [3.78, 4.15, 39.52], [1.82, 5.34, 38.08], [1.82, 7.9, 38.28], [3.78, 9.26, 36.85], [1.82, 6.71, 36.85], [3.78, 6.71, 36.85], [1.82, 7.99, 35.52], [1.82, 5.44, 35.52], [3.78, 6.71, 34.18], [1.82, 9.26, 34.18], [3.78, 9.26, 34.18], [1.82, 5.44, 32.85], [1.82, 7.99, 32.85], [3.78, 9.26, 31.51], [1.82, 6.71, 31.51], [3.78, 6.71, 31.51], [1.81, 7.96, 30.14], [1.82, 5.37, 30.25], [3.77, 6.69, 28.83], [1.8, 9.26, 28.84], [3.76, 9.27, 28.83], [1.81, 5.58, 27.67], [1.8, 8.11, 27.4], [3.67, 9.29, 26.28], [1.79, 6.77, 26.15], [3.77, 6.8, 26.28], [1.82, 5.26, 25.17]], "largest_force_eV_per_A": 0.032}, "notes_on_the_results": {"warnings": ["LaAlO₃'s bare levels, and so the dipole, are those of its partly filled plane, and may be far from a real surface's. So may the line-up, where the crystals hardly bond.", "The joined cell has rearranged, moving an atom of O in La₂O₃ by 3.1 Å, and another search could end elsewhere.", "The crystals have begun to react or mix, and the values include that. These atoms have lost at least half of their shortest bonds to their own crystal, and are bonded to the other: 1 O of La₂O₃ (from La to Al)."]}, "run_times": ["structure search with the learned potential PET-MAD and D3 (230 atoms): 634 s on 16 vCPUs (Intel Xeon).", "r²SCAN+rVV10 potentials and edges of a bulk crystal in our DFT code, 2 runs (5 atoms): 4 to 6 s each on 16 vCPUs (AMD EPYC).", "HSE06 band edges of a bulk crystal in our DFT code, 2 runs (5 atoms): 5 to 7 s each on 16 vCPUs (AMD EPYC).", "r²SCAN+rVV10 relaxation of a slab in our DFT code, 3 runs (90 to 230 atoms): 81 to 1,293 s each on 16 vCPUs (AMD EPYC, Intel Xeon).", "r²SCAN+rVV10 single point of a slab in our DFT code, 3 runs (90 to 230 atoms): 133 to 902 s each on 16 vCPUs (AMD EPYC, Intel Xeon)."]}